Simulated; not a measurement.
{"formula": "Sc4RuPt3", "space_group": "I4/mmm", "property": "orbital make-up of the electronic states", "method": {"name": "r²SCAN, with Löwdin's projections of the states", "program": "our DFT code", "known_error": "In our tests on 61 crystals, our DFT code and VASP agreed within 0.05 eV on a centre and 1 point on a share nine times in ten, but another choice of orbitals often changes a share by 10 to 60% of itself, and typically moves a centre by 0.1 eV, or by 0.3 for an early metal's d and 0.7 for a metal's p."}, "notes": ["Our DFT code projects the states on free atoms' orbitals, made orthogonal by Löwdin's method, and our own script averages over energy, so counts and shares are approximate.", "A shell's centre is the mean energy of the middle 80% of its filled states, over all its element's atoms, and its marks are the means around their 10% and 90% points. Its count includes its share of the bonds, so a formally empty shell has one too.", "Energies are from the Fermi level, and states are counted down to −12 eV, or −17 for Sc 3d. A shell may have gaps between its marks, so its centre is a mean and needn't be a level. Weight in a distant band can pull a mark far out, and the centre too.", "Densities of states are of both spins, and are converged to about 5%, except beside narrow peaks and in dips. Those at the Fermi level are averaged over about 0.1 eV, so beside a steep edge they take in its tail.", "The rest of the states lies in shells that aren't named, such as most elements' outer s, or in no orbital, as between the atoms. Most metals' empty p shells aren't projected on, so their neighbours' counts and shares take in part of that weight.", "The d shell of Sc is wide enough to take in part of the neighbours' states, so its weight in the filled states and at the Fermi level can be too high.", "These states are calculated without spin–orbit coupling, which would split Pt 5d."], "values": {"filled_shells": {"Sc 3d": {"electrons_per_atom": 1.8, "centre_eV": -2.92, "lower_mark_eV": -5.1, "upper_mark_eV": -0.6}, "Ru 4d": {"electrons_per_atom": 7.6, "centre_eV": -2.2, "lower_mark_eV": -4.1, "upper_mark_eV": -1.4}, "Pt 5d": {"electrons_per_atom": 9.0, "centre_eV": -3.97, "lower_mark_eV": -5.0, "upper_mark_eV": -2.4}}, "states_at_the_fermi_level_per_eV_per_atom": 0.42, "mean_states_per_eV_per_atom_in_ranges_from_the_fermi_level": {"−1.5 to 0 eV": 0.41, "−0.3 to 0 eV": 0.41, "0 to 0.3 eV": 0.47, "0 to 1.5 eV": 0.83}, "shares_at_the_fermi_level_percent": {"Sc 3d": 42, "Pt 5d": 18, "Ru 4d": 10, "the rest": 30}, "states_at_the_fermi_level_per_eV_per_atom_of_its_element": {"Sc 3d": 0.35, "Ru 4d": 0.32, "Pt 5d": 0.21}}, "structure": {"cell": {"a": 4.536, "c": 13.444}, "sites": [["Sc", "8g", 0, 0.5, 0.1234], ["Ru", "2a", 0, 0, 0], ["Pt", "2b", 0, 0, 0.5], ["Pt", "4e", 0, 0, 0.2421]], "relaxed_in": "r²SCAN", "starting_structure": "a guess, made by putting other elements into another crystal's structure, and relaxing or resizing it with learned potentials"}, "ground_state": {"method": "r²SCAN", "program": "our DFT code", "energy_above_hull_meV_per_atom": 15, "magnetic_order": "none"}, "notes_on_the_results": {"notes": ["Within 1.5 eV of the Fermi level the density of states, per eV and atom and averaged over about 0.1 eV, is highest (1.33) at the upper end of that range. Within 1.5 eV of the Fermi level it is lowest (0.31) at −0.55 eV."]}, "run_times": {"this_property": ["Our DFT code, r²SCAN single point with density of states (8 atoms, 8×8×8 k-mesh, 15×15×15 k-mesh for the density of states): 15 s on 16 vCPUs (AMD EPYC)."]}}